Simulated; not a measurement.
{"formula": "Ta2S8At", "space_group": "I422", "property": "Bader charges", "method": {"name": "r²SCAN+rVV10, with Bader's analysis of the density", "program": "our DFT code", "known_error": "In our tests on over 100 crystals, our DFT code's and VASP's mean charges of an element differed by 0.01 e in the median, and by about 0.3 e at most, in perchlorates, where our DFT code's match a calculation with all the electrons."}, "notes": ["A Bader charge is not an oxidation state: in a salt it's usually smaller, and in an alloy it also counts how the atoms share the space.", "Our own script averages the atoms' charges, and gives any maximum of the density on a bond between two like atoms of a non-metal or metalloid to those atoms.", "Electrons between the atoms, as in an electride, count as an atom's unless the density has a maximum there.", "The values leave out spin–orbit coupling.", "The remaining notes are on the crystal's structure and ground state.", "Nearly all the compounds of At from which the hull is built are copies of like elements' compounds, so a missing competing phase is likelier than usual.", "Spin–orbit coupling, left out unless a result names it, is strong in At. In our r²SCAN tests it raised four astatides' formation energies by 0.2 eV per At atom, lowered KAtF₄'s by as much, and narrowed the astatides' gaps by up to 0.9 eV."], "caution": "The crystal's structure or ground state is in some doubt; see the notes after the results.", "structure": {"cell": {"a": 9.211, "c": 12.352}, "sites": [["Ta", "4c", 0, 0.5, 0], ["Ta", "4d", 0, 0.5, 0.25], ["S", "16k", 0.0393, 0.2899, 0.3698], ["S", "16k", 0.1261, 0.3239, 0.8798], ["At", "4e", 0, 0, 0.1562]], "relaxed_in": "r²SCAN+rVV10", "starting_structure": "a guess, made by putting other elements into another crystal's structure, with its cell estimated from like compounds, by learned potentials and a fit to DFT's volumes"}, "values": {"mean_charges_e": {"Ta": 1.96, "S": -0.46, "At": -0.19}, "mean_basin_volumes_Å3": {"Ta": 11.8, "S": 23.9, "At": 44.0}}, "ground_state": {"method": "r²SCAN+rVV10", "program": "our DFT code", "energy_above_hull_meV_per_atom": 39, "magnetic_order": "none"}, "notes_on_the_results": {"notes": ["The remaining notes are on the crystal's structure and ground state.", "The ground state's bands, in r²SCAN+rVV10, touch or overlap only slightly, and that functional can close a real gap.", "Spin–orbit coupling takes the ground state's density of states at the Fermi level from 0.12 to 0.25 per eV per atom."]}, "run_times": {"this_property": ["Our DFT code, r²SCAN+rVV10 single point with Bader charges (22 atoms, 192 k-points): 55 s on 16 vCPUs (Intel Xeon)."]}}